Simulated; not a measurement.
{"series": "Adsorption of aniline on β-Si₃N₄(0001)", "what_changes": "how the surface is ended", "about": "These values are gathered from the members' own records, and the series may have further members that aren't given here. A pair of members is compared in the methods that have both. The methods disagree on it if two put it in opposite orders, each by more than any stated margin, and it's otherwise too close to tell if one is within that margin. Signs are counted likewise. A percentage is null where the mean size is within the margin. Agreement between methods doesn't show that they're right.", "quantities": [{"quantity": "adsorption energy, in eV", "methods_and_checks": ["Plane-wave PAW DFT, with one adsorbate in a periodic slab's cell. A learned potential proposed the poses, r²SCAN+rVV10 relaxed the best, and the other functionals took its lowest structure, which they relaxed again on metals and left as it was elsewhere, so another form may be lower in them. Each value is for the lowest structure found in which the adsorbate stays whole, counted from the clean slab and the free adsorbate, and is negative for binding. A member that reacted in every start, or in effect in its lowest structure, is missing. Reactions weren't searched for and no barrier was calculated, so a member with no remark on a lower product may be only metastable too. Members can also differ in their cell, as each one's coverage shows, and unlike surfaces in their slab's thickness and in how fully they're ended."], "members": [{"member": "bare β-Si₃N₄(0001)", "note": "0.7 per nm²; C bonded to the surface's Si at 1.84 Å; counted from a metastable form of the clean slab; its class is unchecked against measurements", "r²SCAN+rVV10": -4.16, "rev-vdW-DF2": -3.81, "RPBE-D3": -3.33, "HSE06-D3": -4.73, "ωB97M-V": -4.51}, {"member": "β-Si₃N₄(0001) with 6.0 Cl and 6.0 NH per nm²", "note": "0.7 per nm²; no bond to the surface; its class is unchecked against measurements", "r²SCAN+rVV10": -0.41, "rev-vdW-DF2": -0.37, "RPBE-D3": -0.41, "HSE06-D3": -0.46, "ωB97M-V": -0.45}, {"member": "β-Si₃N₄(0001) with 6.0 F and 6.0 NH per nm²", "note": "0.7 per nm²; hydrogen-bonded; its class is unchecked against measurements", "r²SCAN+rVV10": -0.66, "rev-vdW-DF2": -0.58, "RPBE-D3": -0.6, "HSE06-D3": -0.7, "ωB97M-V": -0.69}, {"member": "β-Si₃N₄(0001) with 6.0 Si–H and 6.0 NH per nm²", "note": "0.7 per nm²; hydrogen-bonded; its class is unchecked against measurements", "r²SCAN+rVV10": -0.63, "rev-vdW-DF2": -0.6, "RPBE-D3": -0.66, "HSE06-D3": -0.75, "ωB97M-V": -0.71}, {"member": "β-Si₃N₄(0001) with 6.0 NH₂ and 6.0 NH per nm²", "note": "0.7 per nm²; hydrogen-bonded; its class is unchecked against measurements", "r²SCAN+rVV10": -0.67, "rev-vdW-DF2": -0.58, "RPBE-D3": -0.69, "HSE06-D3": -0.71, "ωB97M-V": -0.67}, {"member": "β-Si₃N₄(0001) with 6.0 OH and 6.0 NH per nm²", "note": "0.7 per nm²; hydrogen-bonded; counted from a metastable form of the clean slab; its class is unchecked against measurements", "r²SCAN+rVV10": -0.78, "rev-vdW-DF2": -0.69, "RPBE-D3": -0.72, "HSE06-D3": -0.83, "ωB97M-V": -0.8}], "agreement": {"margin": 0.05, "all methods": {"on_each_member's_sign": {"agree": 6, "disagree": 0}, "on_each_pair's_order": {"agree": 11, "disagree": 0, "too_close_to_tell": 4}}, "rev-vdW-DF2 against r²SCAN+rVV10": {"on_each_member's_sign": {"agree": 6, "disagree": 0}, "on_each_pair's_order": {"agree": 12, "disagree": 0, "too_close_to_tell": 3}, "mean_difference": 0.113, "mean_absolute_difference_as_percent_of_the_mean_size": 9.3, "mean_absolute_difference_in_changes_between_members_as_percent_of_their_mean_size": 9.2}, "RPBE-D3 against r²SCAN+rVV10": {"on_each_member's_sign": {"agree": 6, "disagree": 0}, "on_each_pair's_order": {"agree": 11, "disagree": 0, "too_close_to_tell": 4}, "mean_difference": 0.15, "mean_absolute_difference_as_percent_of_the_mean_size": 13.7, "mean_absolute_difference_in_changes_between_members_as_percent_of_their_mean_size": 23.9}, "HSE06-D3 against r²SCAN+rVV10": {"on_each_member's_sign": {"agree": 6, "disagree": 0}, "on_each_pair's_order": {"agree": 12, "disagree": 0, "too_close_to_tell": 3}, "mean_difference": -0.145, "mean_absolute_difference_as_percent_of_the_mean_size": 11.9, "mean_absolute_difference_in_changes_between_members_as_percent_of_their_mean_size": 15.0}, "ωB97M-V against r²SCAN+rVV10": {"on_each_member's_sign": {"agree": 6, "disagree": 0}, "on_each_pair's_order": {"agree": 12, "disagree": 0, "too_close_to_tell": 3}, "mean_difference": -0.0867, "mean_absolute_difference_as_percent_of_the_mean_size": 7.1, "mean_absolute_difference_in_changes_between_members_as_percent_of_their_mean_size": 10.1}}}]}